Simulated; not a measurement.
{"series": "Reactions of Al(CH3)3, by its Al–CH3, at models of a dielectric's sites", "what_changes": "the site", "about": "These values are gathered from the members' own records, and the series may have further members that aren't given here. A pair of members is compared in the methods that have both. The methods disagree on it if two put it in opposite orders, each by more than any stated margin, and it's otherwise too close to tell if one is within that margin. Signs are counted likewise. A percentage is null where the mean size is within the margin. Agreement between methods doesn't show that they're right.", "quantities": [{"quantity": "the reaction's enthalpy at 298 K, in kJ/mol", "methods_and_checks": ["Single points in def2-TZVPD in PySCF, on ωB97X-D3(BJ) structures (or in a few cases ωB97X-V's) that the learned potential OrbMol-v2 proposed, with harmonic thermal terms. Each is one reaction of free molecules in the gas, which was listed by rule, and the pair may react faster in another way. Against measurements on small molecules, ωB97M-V missed three of our five marks. Its reaction enthalpies are off by 7 kJ/mol on average (8%) in 27 cases with no transition metal, which passed, and by 20 (24%) in 14 with one, which missed. Its 16 rates of abstraction are off threefold on average, which passed. Its 12 other rates are off twentyfold, and their changes between like cases by 106%, which missed. The worst are its only two of transition metals: Ti(NMe2)4 with NH3 is ten million times too slow, for no known reason, and Fe(CO)4 with H2, which changes spin, 20,000 times too fast. Its 20 activation energies are off by 7 kJ/mol (42%), which missed. In that order CCSD(T), which lacks that Ti case, is off by 6%, 16%, elevenfold, eightfold and 21%. Four more cases have no calculated rate. Nearly all the rates are of silanes and germanes, and none is of Mo, W, Ru, Rh or Ir, nor of an exchange between centres, a silylation, an addition to an oxo or a transfer of O. The second reactant is a small molecule that stands for one site of a surface, and its other groups only cap the bonds that would go on into the solid. It's free in the gas, so it lacks the solid's stiffness, crowding and neighbouring sites, and a cap that bends round and binds can set a value or a trend. Each molecule is taken as a monomer, though some dimerise, as many of Al's do. No site's model was checked against a measurement on a surface. So a small difference between two sites may be chance."], "members": [{"member": "a carbosilane ring of two Si (a low-k SiOCH, as cyclo[CH2SiH2CH2SiH2]), at its Si–C: Al(CH3)3 + cyclo[CH2SiH2CH2SiH2] → Al(CH2SiH2CH2SiH2CH3)(CH3)2", "note": "In the product the new group has bent back and binds the metal again (Al–H 1.98 Å, order 0.19), which lowers its enthalpy and entropy. A surface may not allow that, unless it's by a neighbouring group of the site itself.", "ωB97M-V": -116.3, "PW6B95-D3(BJ)": -115.3, "PBE0-D3(BJ)": -120.4, "r²SCAN-D4": -119.1}, {"member": "a chloride (silica, as SiCl(OSiH3)3), at its Si–Cl: Al(CH3)3 + SiCl(OSiH3)3 → Al(CH3)2Cl + Si(CH3)(OSiH3)3", "ωB97M-V": -82.6, "PW6B95-D3(BJ)": -85.0, "PBE0-D3(BJ)": -83.0, "r²SCAN-D4": -82.6}, {"member": "a fluoride (silica, as SiF(OSiH3)3), at its Si–F: Al(CH3)3 + SiF(OSiH3)3 → Al(CH3)2F + Si(CH3)(OSiH3)3", "ωB97M-V": -54.7, "PW6B95-D3(BJ)": -55.6, "PBE0-D3(BJ)": -55.1, "r²SCAN-D4": -53.5}, {"member": "a geminal silanol (silica, as Si(OH)2(OSiH3)2), at its H–OSi(OH)(OSiH3)2: Al(CH3)3 + Si(OH)2(OSiH3)2 → Al(OSi(OH)(OSiH3)2)(CH3)2 + CH4", "note": "In the product the new group has bent back and binds the metal again (Al–O 2.05 Å, order 0.41), which lowers its enthalpy and entropy. A surface may not allow that, unless it's by a neighbouring group of the site itself. Its own record has other doubts.", "ωB97M-V": -185.9, "PW6B95-D3(BJ)": -193.3, "PBE0-D3(BJ)": -182.5, "r²SCAN-D4": -190.4}, {"member": "a hydride (silica, as SiH(OSiH3)3), at its H–Si(OSiH3)3: Al(CH3)3 + SiH(OSiH3)3 → Al(Si(OSiH3)3)(CH3)2 + CH4", "note": "In the product the new group has bent back and binds the metal again (Al–H 2.11 Å, order 0.16), which lowers its enthalpy and entropy. A surface may not allow that, unless it's by a neighbouring group of the site itself.", "ωB97M-V": 13.7, "PW6B95-D3(BJ)": 0.9, "PBE0-D3(BJ)": -3.9, "r²SCAN-D4": 4.1}, {"member": "a hydride (silica, as SiH(OSiH3)3), at its Si–H: Al(CH3)3 + SiH(OSiH3)3 → AlH(CH3)2 + Si(CH3)(OSiH3)3", "ωB97M-V": -15.5, "PW6B95-D3(BJ)": -14.1, "PBE0-D3(BJ)": -15.3, "r²SCAN-D4": -14.7}, {"member": "a hydride on nitride (silicon nitride, as SiH(NH2)3), at its Si–H: Al(CH3)3 + SiH(NH2)3 → AlH(CH3)2 + Si(CH3)(NH2)3", "note": "The pair has a bound form at -117 kJ/mol in ωB97M-V, far under both the free reactants and the products. Unless only a cap holds that, the molecule may stay on the site instead, or react in another way.", "ωB97M-V": -5.0, "PW6B95-D3(BJ)": -2.8, "PBE0-D3(BJ)": -4.4, "r²SCAN-D4": -3.6}, {"member": "a hydroperoxide (silica, as Si(OOH)(OSiH3)3), at its H–OOSi(OSiH3)3: Al(CH3)3 + Si(OOH)(OSiH3)3 → Al(OOSi(OSiH3)3)(CH3)2 + CH4", "note": "In the product the new group has bent back and binds the metal again (Al–O 1.97 Å, order 0.46), which lowers its enthalpy and entropy. A surface may not allow that, unless it's by a neighbouring group of the site itself. Its own record has other doubts.", "ωB97M-V": -193.7, "PW6B95-D3(BJ)": -201.5, "PBE0-D3(BJ)": -187.7, "r²SCAN-D4": -198.0}, {"member": "a lone silanol (silica, as Si(OH)(OSiH3)3), at its H–OSi(OSiH3)3: Al(CH3)3 + Si(OH)(OSiH3)3 → Al(OSi(OSiH3)3)(CH3)2 + CH4", "note": "In the product the new group has bent back and binds the metal again (Al–H 2.10 Å, order 0.17), which lowers its enthalpy and entropy. A surface may not allow that, unless it's by a neighbouring group of the site itself. Its own record has other doubts.", "ωB97M-V": -180.0, "PW6B95-D3(BJ)": -189.5, "PBE0-D3(BJ)": -177.7, "r²SCAN-D4": -186.2}, {"member": "a lone silanol (silica, as Si(OH)(OSiH3)3), at its Si–OH: Al(CH3)3 + Si(OH)(OSiH3)3 → Al(CH3)2(OH) + Si(CH3)(OSiH3)3", "ωB97M-V": -41.3, "PW6B95-D3(BJ)": -43.3, "PBE0-D3(BJ)": -41.4, "r²SCAN-D4": -40.6}, {"member": "a lone silanol, in its smallest model (silica, as SiH3OH), at its H–OSiH3: Al(CH3)3 + SiH3OH → Al(OSiH3)(CH3)2 + CH4", "note": "Its own record has doubts.", "ωB97M-V": -170.6, "PW6B95-D3(BJ)": -174.2, "PBE0-D3(BJ)": -165.5, "r²SCAN-D4": -174.9}, {"member": "a methoxy group (silica, as Si(OCH3)(OSiH3)3), at its C–OSi(OSiH3)3: Al(CH3)3 + Si(OCH3)(OSiH3)3 → Al(OSi(OSiH3)3)(CH3)2 + C2H6", "note": "In the product the new group has bent back and binds the metal again (Al–H 2.10 Å, order 0.17), which lowers its enthalpy and entropy. A surface may not allow that, unless it's by a neighbouring group of the site itself.", "ωB97M-V": -220.8, "PW6B95-D3(BJ)": -227.9, "PBE0-D3(BJ)": -220.4, "r²SCAN-D4": -225.9}, {"member": "a methoxy group (silica, as Si(OCH3)(OSiH3)3), at its Si–OCH3: Al(CH3)3 + Si(OCH3)(OSiH3)3 → Al(CH3O)(CH3)2 + Si(CH3)(OSiH3)3", "ωB97M-V": -35.1, "PW6B95-D3(BJ)": -38.3, "PBE0-D3(BJ)": -36.3, "r²SCAN-D4": -35.5}, {"member": "a pair of neighbouring silanols (silica, as HOSiH2OSiH2OH), at its H–OSiH2OSiH2OH: Al(CH3)3 + HOSiH2OSiH2OH → Al(OSiH2OSiH2OH)(CH3)2 + CH4", "note": "In the product the new group has bent back and binds the metal again (Al–O 2.02 Å, order 0.45), which lowers its enthalpy and entropy. A surface may not allow that, unless it's by a neighbouring group of the site itself. Its own record has other doubts.", "ωB97M-V": -228.5, "PW6B95-D3(BJ)": -232.3, "PBE0-D3(BJ)": -222.2, "r²SCAN-D4": -233.5}, {"member": "a silanol beside a fluoride (silica, as SiF(OH)(OSiH3)2), at its H–OSiF(OSiH3)2: Al(CH3)3 + SiF(OH)(OSiH3)2 → Al(OSiF(OSiH3)2)(CH3)2 + CH4", "note": "In the product the new group has bent back and binds the metal again (Al–H 2.13 Å, order 0.16), which lowers its enthalpy and entropy. A surface may not allow that, unless it's by a neighbouring group of the site itself. Its own record has other doubts.", "ωB97M-V": -179.4, "PW6B95-D3(BJ)": -186.3, "PBE0-D3(BJ)": -176.9, "r²SCAN-D4": -185.8}, {"member": "a silanol beside a methyl (a low-k SiOCH, as Si(OH)(CH3)(OSiH3)2), at its H–OSi(CH3)(OSiH3)2: Al(CH3)3 + Si(OH)(CH3)(OSiH3)2 → Al(OSi(CH3)(OSiH3)2)(CH3)2 + CH4", "note": "In the product the new group has bent back and binds the metal again (Al–H 2.09 Å, order 0.17), which lowers its enthalpy and entropy. A surface may not allow that, unless it's by a neighbouring group of the site itself. Its own record has other doubts.", "ωB97M-V": -180.2, "PW6B95-D3(BJ)": -188.0, "PBE0-D3(BJ)": -177.9, "r²SCAN-D4": -186.4}, {"member": "a silanol on nitride (silicon nitride, as Si(OH)(NH2)3), at its H–OSi(NH2)3: Al(CH3)3 + Si(OH)(NH2)3 → Al(OSi(NH2)3)(CH3)2 + CH4", "note": "In the product the new group has bent back and binds the metal again (Al–N 2.06 Å, order 0.53), which lowers its enthalpy and entropy. A surface may not allow that, unless it's by a neighbouring group of the site itself. Its own record has other doubts.", "ωB97M-V": -207.7, "PW6B95-D3(BJ)": -214.2, "PBE0-D3(BJ)": -206.8, "r²SCAN-D4": -214.6}, {"member": "a silanone, which is an Si=O (silica, as Si(O)(OSiH3)2), at its Si–O: Al(CH3)3 + Si(O)(OSiH3)2 → Al(OSi(CH3)(OSiH3)2)(CH3)2", "note": "In the product the new group has bent back and binds the metal again (Al–H 2.09 Å, order 0.17), which lowers its enthalpy and entropy. A surface may not allow that, unless it's by a neighbouring group of the site itself.", "ωB97M-V": -370.2, "PW6B95-D3(BJ)": -371.2, "PBE0-D3(BJ)": -373.8, "r²SCAN-D4": -371.4}, {"member": "a silazane ring of two Si (silicon nitride, as cyclo[NHSiH2NHSiH2]), at its H–cyclo[NSiH2NHSiH2]: Al(CH3)3 + cyclo[NHSiH2NHSiH2] → Al(cyclo[NSiH2NHSiH2])(CH3)2 + CH4", "note": "Its own record has doubts.", "ωB97M-V": -122.4, "PW6B95-D3(BJ)": -125.5, "PBE0-D3(BJ)": -121.3, "r²SCAN-D4": -126.7}, {"member": "a silazane ring of two Si (silicon nitride, as cyclo[NHSiH2NHSiH2]), at its Si–N: Al(CH3)3 + cyclo[NHSiH2NHSiH2] → Al(NHSiH2NHSiH2CH3)(CH3)2", "note": "In the product the new group has bent back and binds the metal again (Al–N 2.09 Å, order 0.48), which lowers its enthalpy and entropy. A surface may not allow that, unless it's by a neighbouring group of the site itself. Its own record has other doubts.", "ωB97M-V": -164.2, "PW6B95-D3(BJ)": -161.6, "PBE0-D3(BJ)": -168.5, "r²SCAN-D4": -169.4}, {"member": "a siloxane ring of four Si (silica, as cyclo[OSiH2OSiH2OSiH2OSiH2]), at its Si–O: Al(CH3)3 + cyclo[OSiH2OSiH2OSiH2OSiH2] → Al(OSiH2OSiH2OSiH2OSiH2CH3)(CH3)2", "note": "In the product the new group has bent back and binds the metal again (Al–O 1.97 Å, order 0.44), which lowers its enthalpy and entropy. A surface may not allow that, unless it's by a neighbouring group of the site itself.", "ωB97M-V": -123.5, "PW6B95-D3(BJ)": -125.2, "PBE0-D3(BJ)": -124.3, "r²SCAN-D4": -124.2}, {"member": "a siloxane ring of three Si (silica, as cyclo[OSiH2OSiH2OSiH2]), at its Si–O: Al(CH3)3 + cyclo[OSiH2OSiH2OSiH2] → Al(OSiH2OSiH2OSiH2CH3)(CH3)2", "note": "In the product the new group has bent back and binds the metal again (Al–O 2.00 Å, order 0.41), which lowers its enthalpy and entropy. A surface may not allow that, unless it's by a neighbouring group of the site itself.", "ωB97M-V": -123.6, "PW6B95-D3(BJ)": -123.4, "PBE0-D3(BJ)": -124.8, "r²SCAN-D4": -126.4}, {"member": "a siloxane ring of two Si (silica, as cyclo[OSiH2OSiH2]), at its Si–O: Al(CH3)3 + cyclo[OSiH2OSiH2] → Al(OSiH2OSiH2CH3)(CH3)2", "note": "In the product the new group has bent back and binds the metal again (Al–H 2.04 Å, order 0.18), which lowers its enthalpy and entropy. A surface may not allow that, unless it's by a neighbouring group of the site itself. Its own record has other doubts.", "ωB97M-V": -196.7, "PW6B95-D3(BJ)": -196.5, "PBE0-D3(BJ)": -200.9, "r²SCAN-D4": -204.4}, {"member": "a twofold Si, which is a silylene (silica, as SiH3OSiOSiH3): Al(CH3)3 + SiH3OSiOSiH3 → Al(Si(CH3)(OSiH3)2)(CH3)2", "note": "In the product the new group has bent back and binds the metal again (Al–H 2.10 Å, order 0.17), which lowers its enthalpy and entropy. A surface may not allow that, unless it's by a neighbouring group of the site itself.", "ωB97M-V": -120.6, "PW6B95-D3(BJ)": -136.2, "PBE0-D3(BJ)": -153.2, "r²SCAN-D4": -150.8}, {"member": "an amino group (silicon nitride, as Si(NH2)4), at its H–NHSi(NH2)3: Al(CH3)3 + Si(NH2)4 → Al(NHSi(NH2)3)(CH3)2 + CH4", "note": "In the product the new group has bent back and binds the metal again (Al–N 2.04 Å, order 0.54), which lowers its enthalpy and entropy. A surface may not allow that, unless it's by a neighbouring group of the site itself.", "ωB97M-V": -157.8, "PW6B95-D3(BJ)": -165.0, "PBE0-D3(BJ)": -159.4, "r²SCAN-D4": -163.2}, {"member": "an amino group (silicon nitride, as Si(NH2)4), at its Si–NH2: Al(CH3)3 + Si(NH2)4 → Al(CH3)2(NH2) + Si(CH3)(NH2)3", "ωB97M-V": -29.6, "PW6B95-D3(BJ)": -29.7, "PBE0-D3(BJ)": -29.5, "r²SCAN-D4": -30.9}, {"member": "an amino group on oxide (silicon oxynitride, as Si(NH2)(OSiH3)3), at its H–NHSi(OSiH3)3: Al(CH3)3 + Si(NH2)(OSiH3)3 → Al(NHSi(OSiH3)3)(CH3)2 + CH4", "note": "In the product the new group has bent back and binds the metal again (Al–O 2.01 Å, order 0.41), which lowers its enthalpy and entropy. A surface may not allow that, unless it's by a neighbouring group of the site itself.", "ωB97M-V": -131.9, "PW6B95-D3(BJ)": -139.9, "PBE0-D3(BJ)": -130.9, "r²SCAN-D4": -134.5}, {"member": "an amino group on oxide (silicon oxynitride, as Si(NH2)(OSiH3)3), at its Si–NH2: Al(CH3)3 + Si(NH2)(OSiH3)3 → Al(CH3)2(NH2) + Si(CH3)(OSiH3)3", "ωB97M-V": -40.3, "PW6B95-D3(BJ)": -42.3, "PBE0-D3(BJ)": -39.7, "r²SCAN-D4": -41.0}, {"member": "an imide bridge (silicon nitride, as SiH3NHSiH3), at its H–N(SiH3)2: Al(CH3)3 + SiH3NHSiH3 → Al(N(SiH3)2)(CH3)2 + CH4", "ωB97M-V": -115.7, "PW6B95-D3(BJ)": -119.2, "PBE0-D3(BJ)": -113.8, "r²SCAN-D4": -119.4}, {"member": "an oxygen vacancy, which is an Si–Si bond (silica, as Si(OH)3(Si(OH)3)), at its Si–Si(OH)3: Al(CH3)3 + Si(OH)3(Si(OH)3) → Al(Si(OH)3)(CH3)2 + Si(OH)3(CH3)", "note": "The pair has a bound form at -145 kJ/mol in ωB97M-V, far under both the free reactants and the products. Unless only a cap holds that, the molecule may stay on the site instead, or react in another way.", "ωB97M-V": -6.8, "PW6B95-D3(BJ)": -7.6, "PBE0-D3(BJ)": -8.6, "r²SCAN-D4": -4.9}, {"member": "boron's hydroxyl (silica, as B(OH)(OSiH3)2), at its H–OB(OSiH3)2: Al(CH3)3 + B(OH)(OSiH3)2 → Al(OB(OSiH3)2)(CH3)2 + CH4", "note": "In the product the new group has bent back and binds the metal again (Al–O 2.02 Å, order 0.40), which lowers its enthalpy and entropy. A surface may not allow that, unless it's by a neighbouring group of the site itself. Its own record has other doubts.", "ωB97M-V": -175.1, "PW6B95-D3(BJ)": -180.5, "PBE0-D3(BJ)": -170.0, "r²SCAN-D4": -179.5}], "agreement": {"margin": 4.0, "all methods": {"on_each_member's_sign": {"agree": 29, "disagree": 0, "too_close_to_tell": 2}, "on_each_pair's_order": {"agree": 440, "disagree": 2, "too_close_to_tell": 23}}, "PW6B95-D3(BJ) against ωB97M-V": {"on_each_member's_sign": {"agree": 29, "disagree": 0, "too_close_to_tell": 2}, "on_each_pair's_order": {"agree": 446, "disagree": 0, "too_close_to_tell": 19}, "mean_difference": -3.95, "mean_absolute_difference_as_percent_of_the_mean_size": 3.5, "mean_absolute_difference_in_changes_between_members_as_percent_of_their_mean_size": 5.2}, "PBE0-D3(BJ) against ωB97M-V": {"on_each_member's_sign": {"agree": 30, "disagree": 0, "too_close_to_tell": 1}, "on_each_pair's_order": {"agree": 444, "disagree": 1, "too_close_to_tell": 20}, "mean_difference": -1.1, "mean_absolute_difference_as_percent_of_the_mean_size": 2.9, "mean_absolute_difference_in_changes_between_members_as_percent_of_their_mean_size": 6.4}, "r²SCAN-D4 against ωB97M-V": {"on_each_member's_sign": {"agree": 30, "disagree": 0, "too_close_to_tell": 1}, "on_each_pair's_order": {"agree": 450, "disagree": 1, "too_close_to_tell": 14}, "mean_difference": -4.06, "mean_absolute_difference_as_percent_of_the_mean_size": 3.5, "mean_absolute_difference_in_changes_between_members_as_percent_of_their_mean_size": 5.3}}}, {"quantity": "the enthalpy of the fastest path's highest saddle over the free reactants at 298 K, in kJ/mol", "methods_and_checks": ["Single points in def2-TZVPD in PySCF, on ωB97X-D3(BJ) structures (or in a few cases ωB97X-V's) that the learned potential OrbMol-v2 proposed, with harmonic thermal terms. Each is one reaction of free molecules in the gas, which was listed by rule, and the pair may react faster in another way. Against measurements on small molecules, ωB97M-V missed three of our five marks. Its reaction enthalpies are off by 7 kJ/mol on average (8%) in 27 cases with no transition metal, which passed, and by 20 (24%) in 14 with one, which missed. Its 16 rates of abstraction are off threefold on average, which passed. Its 12 other rates are off twentyfold, and their changes between like cases by 106%, which missed. The worst are its only two of transition metals: Ti(NMe2)4 with NH3 is ten million times too slow, for no known reason, and Fe(CO)4 with H2, which changes spin, 20,000 times too fast. Its 20 activation energies are off by 7 kJ/mol (42%), which missed. In that order CCSD(T), which lacks that Ti case, is off by 6%, 16%, elevenfold, eightfold and 21%. Four more cases have no calculated rate. Nearly all the rates are of silanes and germanes, and none is of Mo, W, Ru, Rh or Ir, nor of an exchange between centres, a silylation, an addition to an oxo or a transfer of O. The second reactant is a small molecule that stands for one site of a surface, and its other groups only cap the bonds that would go on into the solid. It's free in the gas, so it lacks the solid's stiffness, crowding and neighbouring sites, and a cap that bends round and binds can set a value or a trend. Each molecule is taken as a monomer, though some dimerise, as many of Al's do. No site's model was checked against a measurement on a surface. So a small difference between two sites may be chance."]}]}